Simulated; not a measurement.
{"film": "amorphous In–Ga–Zn oxide (In:Ga:Zn = 2:3:1)", "defect": "an oxygen vacancy", "series": "Oxygen vacancies in amorphous In–Ga–Zn oxide (In:Ga:Zn = 2:3:1), from site to site", "method": "Plane-wave PAW DFT in our DFT code, at the one k-point (¼, ¼, ¼) and at the film's own fixed lattice. r²SCAN found the structures, with the middle of a smooth cutoff at 330 eV in the searches and then at 540 eV. HSE06, DD-PBE0 and HISS are single points at those structures, at 510 eV. DD-PBE0 has 1/ε∞ = 0.282 of exact exchange, by the film's calculated ε∞, and HISS is a double range-separated hybrid. An even number of electrons was relaxed without spin, and then tested for a lower magnetic state in r²SCAN, but in the hybrids only at saddles with a narrow gap. \"HSE06, relaxed\" is no single point, but has each structure converged again in HSE06. At each charge DFT relaxed starting structures about the site, and for a full shell that stayed there a learned potential proposed more. The lowest form at the site was taken, which needn't be the lowest in the cell. Where hops were searched, it then settled, step by step, into any lower minimum that it reaches with its electrons kept, either over less than 0.2 eV or, if that minimum is no hop away, by a way no higher than its lowest hop. Values are for the settled form unless they say otherwise. A vacancy lies at that O site of the perfect film which is left over when all O are matched to those by the least movement, so it can move while trapped electrons stay on some of the same metals. An ionised one often settles at another site, and its main level then includes that move. Annealing, which wasn't done, would let an ionised one find lower sites and the glass close up further about it, and so raise its levels. A hop moves an O or H by over 1.5 Å to another site, or changes what an H is bonded to. It keeps any trapped electrons at every minimum and saddle on its way, and in r²SCAN has a barrier back of at least 0.15 eV. Its barrier is r²SCAN's highest saddle over the start, with no zero-point energy or correction for images. Where it has several, those within 0.1 eV of that one were tested too, and some lower ones, as where its prefactor is large. Its rate adds the waiting time over any of them that lengthens the wait by a quarter or more in some method. An untested one may still be the slowest. A rate is along that one way, and counts no time in any minimum but the start. A hop's end may fall further. A single hop may be undone, so these aren't the activation energies of diffusion. Climbing-image nudged elastic bands (NEBs) ran towards the likeliest neighbouring minima. A saddle was sought at each hump, and any that converged was relaxed down both sides, until saddles, or NEBs with no hump, joined the two ends, or a few rounds had run. The lowest hops found are given, with each sort of end in turn. Rates are from harmonic transition-state theory with quantum modes and no thermal expansion, times Skodje and Truhlar's tunnelling factor for a parabolic barrier. A prefactor is one saddle's rate divided by exp(−barrier/kT), so it includes the zero-point energy, which the barrier leaves out. Every method's rate has r²SCAN's prefactor, in which any other mode within 15 cm⁻¹ of zero counts as 15. The modes are the whole cell's, at the lower cutoff. Structures and charges are r²SCAN's. In, Ga and Zn count as bonded to O within 2.65, 2.35 and 2.5 Å, and to H within 2.45, 2.2 and 2.25. A bond to O is broken or made if it passes that by 0.15 Å on both sides. Coordinates are in Å from the O, the vacant site, the H or the middle of two H.", "film's_making": "The film is modelled by 8 cubic, periodic and stoichiometric cells of 174 atoms, with no surface and no hydrogen of their own. A learned potential cooled each from a melt, at 10 K/ps from 1,900 to 700 K, at no pressure. r²SCAN relaxed the cells to zero pressure, though a cube keeps a shear stress of about 1 GPa, and aged them: it put a vacancy (neutral, and +2) or a proton at each O, or a hydride beside each metal atom, relaxed, undid that and relaxed again, and kept any form that was over 0.04 eV lower with no O–O or metal–metal bond. A wider search can still find lower ones. A sputtered or ALD film isn't made so, and its structure may differ.", "known_errors": "At 34 sites r²SCAN's search was repeated with twice the effort and another seed. Of their 50 lowest barriers, 37 stayed within 0.05 eV. The rest moved by a median of 24%, and three several-fold, mostly as the defect began in another form. At the full cutoff and with opposite finite differences, 12 hops' r²SCAN prefactors moved by 0.08 of a decade (root mean square; 20%), but the harmonic approximation itself wasn't tested. Converged again in cells eight times as large, in r²SCAN at the lower cutoff, 61 barriers moved by 0.10 eV (root mean square; 12% of their mean), and most where the defect rearranges the film widely. Nine more had saddles whose filled level lay over r²SCAN's conduction edge or within 0.3 eV of it, and at least four of those ionised. Even with their electrons kept at the defect, the nine fell by 25% on average (17% in HSE06 at those structures), and two by over 75%. At the same structures, 31 r²SCAN barriers differed in VASP by 0.05 eV (root mean square; 6%). Against the RPA at the same structures, 36 barriers of defects with H were on average 12% lower in r²SCAN, and 7 to 8% in HSE06 and DD-PBE0, while HISS's scattered by 12%. For 24 of bare vacancies, the root mean square difference was 5% in HSE06 and DD-PBE0, 10% in r²SCAN and 14% in HISS. ", "lab_check": "We found no measured barrier or rate that is known to be this defect's, so these values are unchecked. Models of films' anneals and transistors' drift that were built on like calculations have missed their tests against measurements.", "cell": {"atoms": "In24 Ga36 Zn12 O102", "side_Å": 13.03, "film's_density_g/cm³": 5.81}, "site": "cell 1, site 86 (InGa2), an O that was chosen at random, apart from its cell's others, but its defect then led to a lower form of the cell, in which it needn't be a typical one", "charges": [{"charge": "+2", "start": {"vacant_O_site_in_the_perfect_film": {"its_metals_(and_how_many_O_each_has)": "Ga at 1.84 Å (4 O), Ga at 1.99 Å (5 O), In at 2.15 Å (5 O)", "Bader_charge_e": -1.31, "electron's_potential_energy_over_the_mean_at_O_eV": 0.17}}, "search": "13 relaxations at neighbouring places, 34 NEBs and 35 saddles", "hops": [{"hop": "the vacancy moves", "saddles_on_the_way": 1, "at_the_highest": "a rearrangement on the way", "film's_change": {"furthest_move": "Zn by 3.29 Å", "move_over_0.5_Å": "3 Zn, 4 Ga and 7 O", "bonds_broken": "1 In–O, 4 Ga–O and 3 Zn–O", "bonds_made": "1 In–O, 3 Ga–O and 4 Zn–O"}, "saddle": {"its_unstable_mode_moves_most": "O", "moving_O's_metals": "Zn at 1.86 Å (4 O), In at 2.11 Å (5 O), Ga at 2.17 Å (5 O)", "atoms_within_3.5_Å_of_the_moving_O_xyz": "O 0.00 0.00 0.00; Zn -1.75 -0.55 -0.34; In -0.26 1.97 -0.68; Ga 1.82 -0.85 0.83; Ga -0.84 -1.52 1.85; O 0.74 -0.90 2.36; O 1.61 -2.18 -0.54; O 0.65 2.45 1.22; O 2.08 0.67 -1.83; O -1.25 -2.58 0.41; Zn 1.34 -1.15 -2.36; O -1.09 1.25 -2.64; O -3.02 0.62 0.50; O 3.10 0.48 0.78; O -0.62 -1.66 -2.98", "imaginary_wavenumber_cm⁻¹": 83}, "end": {"metals_about_the_emptied_site": "Ga2Zn2"}, "end_over_the_start_eV": {"r²SCAN": 1.07, "HSE06": 1.09, "DD-PBE0": 1.12, "HISS": 1.14, "HSE06, relaxed": 1.08}, "barrier_eV": {"r²SCAN": 2.29, "HSE06": 2.37, "DD-PBE0": 2.39, "HISS": 2.46, "HSE06, relaxed": 2.37}, "barrier's_range_across_methods": {"eV": 0.18, "percent_of_their_mean": 7}, "zero-point_change_eV": -0.02, "rates": {"100 °C": {"prefactor_THz": 50.0, "log10_of_the_rate_per_second": {"r²SCAN": -17.2, "HSE06": -18.3, "DD-PBE0": -18.6, "HISS": -19.6, "HSE06, relaxed": -18.3}, "range_in_decades": 2.4}, "250 °C": {"prefactor_THz": 51.0, "log10_of_the_rate_per_second": {"r²SCAN": -8.3, "HSE06": -9.1, "DD-PBE0": -9.3, "HISS": -10.0, "HSE06, relaxed": -9.1}, "range_in_decades": 1.7}, "400 °C": {"prefactor_THz": 52.0, "log10_of_the_rate_per_second": {"r²SCAN": -3.4, "HSE06": -4.0, "DD-PBE0": -4.2, "HISS": -4.7, "HSE06, relaxed": -4.0}, "range_in_decades": 1.3}}}, {"hop": "the vacancy moves", "saddles_on_the_way": 1, "film's_change": {"furthest_move": "Zn by 3.32 Å", "move_over_0.5_Å": "4 Zn, 9 O and 2 Ga", "bonds_broken": "3 In–O, 3 Ga–O and 4 Zn–O", "bonds_made": "5 Ga–O and 5 Zn–O"}, "saddle": {"its_unstable_mode_moves_most": "O", "moving_O's_metals": "Ga at 1.91 Å (5 O), Zn at 2.00 Å (4 O), In at 2.02 Å (5 O)", "atoms_within_3.5_Å_of_the_moving_O_xyz": "O 0.00 0.00 0.00; Ga 1.59 0.62 -0.85; Zn 0.33 0.98 1.71; In -1.02 -1.69 0.43; O 1.26 2.14 0.41; O 2.11 -1.19 -1.41; O -2.63 -0.56 0.99; Ga -1.84 1.61 -1.68; O 3.05 0.29 0.40; O -0.45 2.73 -1.64; O -0.40 -3.02 -1.08; O -1.25 1.40 2.70; O 1.99 1.65 -2.30", "imaginary_wavenumber_cm⁻¹": 82}, "end": {"metals_about_the_emptied_site": "In3Zn"}, "end_over_the_start_eV": {"r²SCAN": 2.53, "HSE06": 2.66, "DD-PBE0": 2.75, "HISS": 3.0, "HSE06, relaxed": 2.65}, "barrier_eV": {"r²SCAN": 3.28, "HSE06": 3.34, "DD-PBE0": 3.4, "HISS": 3.57, "HSE06, relaxed": 3.34}, "barrier's_range_across_methods": {"eV": 0.29, "percent_of_their_mean": 9}, "zero-point_change_eV": -0.03, "rates": {"100 °C": {"prefactor_THz": 85.0, "log10_of_the_rate_per_second": {"r²SCAN": -30.3, "HSE06": -31.2, "DD-PBE0": -31.9, "HISS": -34.3, "HSE06, relaxed": -31.1}, "range_in_decades": 3.9}, "250 °C": {"prefactor_THz": 87.0, "log10_of_the_rate_per_second": {"r²SCAN": -17.6, "HSE06": -18.3, "DD-PBE0": -18.8, "HISS": -20.4, "HSE06, relaxed": -18.2}, "range_in_decades": 2.8}, "400 °C": {"prefactor_THz": 88.0, "log10_of_the_rate_per_second": {"r²SCAN": -10.6, "HSE06": -11.1, "DD-PBE0": -11.5, "HISS": -12.8, "HSE06, relaxed": -11.0}, "range_in_decades": 2.2}}}, {"hop": "the vacancy moves", "saddles_on_the_way": 2, "film's_change": {"furthest_move": "Zn by 2.97 Å", "move_over_0.5_Å": "2 Zn, 5 O, 4 Ga and 1 In", "bonds_broken": "1 In–O, 4 Ga–O and 2 Zn–O", "bonds_made": "1 In–O, 4 Ga–O and 3 Zn–O"}, "saddle": {"its_unstable_mode_moves_most": "O", "moving_O's_metals": "Zn at 1.89 Å (4 O), In at 2.12 Å (6 O)", "atoms_within_3.5_Å_of_the_moving_O_xyz": "O 0.00 0.00 0.00; Zn -0.68 0.55 -1.68; In 1.21 -1.69 0.39; Ga -1.51 1.97 0.89; O -2.26 1.58 -0.76; O 0.62 2.19 -1.80; O 2.26 -0.51 1.81; In 2.46 1.21 -1.40; O -0.18 -2.34 1.99; Ga 1.99 1.33 2.08; O 3.02 -0.72 -0.75; O -0.18 3.19 1.06; O 2.61 2.14 0.59", "imaginary_wavenumber_cm⁻¹": 96}, "end": {"metals_about_the_emptied_site": "InGaZn"}, "end_over_the_start_eV": {"r²SCAN": 3.3, "HSE06": 3.54, "DD-PBE0": 3.63, "HISS": 3.95, "HSE06, relaxed": 3.53}, "barrier_eV": {"r²SCAN": 3.5, "HSE06": 3.74, "DD-PBE0": 3.83, "HISS": 4.12, "HSE06, relaxed": 3.74}, "barrier's_range_across_methods": {"eV": 0.62, "percent_of_their_mean": 16}, "zero-point_change_eV": -0.08, "rates": {"100 °C": {"prefactor_THz": 59.0, "log10_of_the_rate_per_second": {"r²SCAN": -33.5, "HSE06": -36.8, "DD-PBE0": -37.9, "HISS": -41.8, "HSE06, relaxed": -36.8}, "range_in_decades": 8.4}, "250 °C": {"prefactor_THz": 42.0, "log10_of_the_rate_per_second": {"r²SCAN": -20.1, "HSE06": -22.4, "DD-PBE0": -23.3, "HISS": -26.0, "HSE06, relaxed": -22.4}, "range_in_decades": 6.0}, "400 °C": {"prefactor_THz": 36.0, "log10_of_the_rate_per_second": {"r²SCAN": -12.6, "HSE06": -14.5, "DD-PBE0": -15.1, "HISS": -17.3, "HSE06, relaxed": -14.4}, "range_in_decades": 4.6}}}]}, {"charge": "0", "start": {"vacant_O_site_in_the_perfect_film": {"its_metals_(and_how_many_O_each_has)": "Ga at 1.84 Å (4 O), Ga at 1.99 Å (5 O), In at 2.15 Å (5 O)", "Bader_charge_e": -1.31, "electron's_potential_energy_over_the_mean_at_O_eV": 0.17}, "trapped_electrons": {"of_the_highest_filled_level": "Ga with 3 O has 19% (and gains 0.62 e), In with 3 O has 17% (and gains 0.59 e)", "closest_of_those_metals": "Ga–In at 2.65 Å, against 3.57 in the perfect film"}}, "search": "14 relaxations at neighbouring places, 17 NEBs and 18 saddles", "ionising": "It can give electrons to the conduction band. In r²SCAN the lowest such way found has its top 1.24 eV over the start. That is only an upper bound, and has no rate, since the band lies well over its true edge at this k-point. That way is lower than any hop that was found at this charge, so in r²SCAN it would probably ionise first.", "hops": [{"hop": "the vacancy moves", "saddles_on_the_way": 2, "film's_change": {"furthest_move": "O by 2.62 Å", "move_over_0.5_Å": "4 O, 1 In, 3 Zn and 1 Ga", "bonds_broken": "1 Ga–O and 3 Zn–O", "bonds_made": "4 In–O and 4 Zn–O"}, "saddle": {"its_unstable_mode_moves_most": "Zn", "moving_O's_metals": "Ga at 1.83 Å (3 O), In at 2.12 Å (4 O)", "atoms_within_3.5_Å_of_the_moving_O_xyz": "O 0.00 0.00 0.00; Ga 1.09 0.32 -1.43; In 1.19 -1.68 0.49; O -0.21 -1.89 2.04; O -2.23 -1.66 -0.68; Ga -0.65 -0.21 2.85; Zn -2.74 0.09 -1.05; O 1.60 2.20 -1.50; O 0.04 0.35 -3.10; Ga -1.95 -2.32 1.01; O 2.94 1.19 0.81; O -1.70 1.34 2.66; O 0.93 0.72 3.23", "imaginary_wavenumber_cm⁻¹": 63}, "end": {"trapped_electrons": {"of_the_highest_filled_level": "Ga with 3 O has 23% (and gains 0.77 e), Ga with 4 O has 14% (and gains 0.40 e)", "closest_of_those_metals": "Ga–Ga at 2.58 Å, against 3.23 in the perfect film"}, "metals_about_the_emptied_site": "GaZn2"}, "end_over_the_start_eV": {"r²SCAN": 2.52, "HSE06": 2.67, "DD-PBE0": 2.72, "HISS": 2.97, "HSE06, relaxed": 2.67}, "barrier_eV": {"r²SCAN": 2.67, "HSE06": 2.79, "DD-PBE0": 2.85, "HISS": 3.09, "HSE06, relaxed": 2.78}, "barrier's_range_across_methods": {"eV": 0.42, "percent_of_their_mean": 15}, "zero-point_change_eV": -0.03, "rates": {"100 °C": {"prefactor_THz": 6.4, "log10_of_the_rate_per_second": {"r²SCAN": -23.3, "HSE06": -24.8, "DD-PBE0": -25.7, "HISS": -29.0, "HSE06, relaxed": -24.8}, "range_in_decades": 5.6}, "250 °C": {"prefactor_THz": 5.7, "log10_of_the_rate_per_second": {"r²SCAN": -13.0, "HSE06": -14.1, "DD-PBE0": -14.7, "HISS": -17.0, "HSE06, relaxed": -14.1}, "range_in_decades": 4.0}, "400 °C": {"prefactor_THz": 5.4, "log10_of_the_rate_per_second": {"r²SCAN": -7.3, "HSE06": -8.1, "DD-PBE0": -8.6, "HISS": -10.4, "HSE06, relaxed": -8.1}, "range_in_decades": 3.1}}, "notes": ["At the end, in r²SCAN, the highest filled level lies over the conduction edge or within 0.3 eV of it, so in a larger cell the band may take its electrons."]}]}], "note_on_the_runs": "A run of rough relaxations has up to four, with the time of all and the steps of the longest.", "run_times": ["rough r²SCAN relaxations of a search, in our DFT code, 7 runs (173 atoms): 39 to 393 s each on 8 vCPUs (AMD EPYC).", "rough r²SCAN bands, with their saddles and descents, in our DFT code, 57 runs (173 atoms): 137 to 2,813 s each on 8 vCPUs (AMD EPYC, Intel Xeon).", "rough r²SCAN relaxations of a search, in our DFT code, 12 runs (173 atoms): 110 to 1,846 s each on 4 vCPUs (AMD EPYC, Intel Xeon).", "rough r²SCAN bands, with their saddles and descents, in our DFT code, 56 runs (173 atoms): 170 to 7,143 s each on 4 vCPUs (AMD EPYC, Intel Xeon).", "rough r²SCAN bands, with their saddles and descents, in our DFT code, 14 runs (173 atoms): 13 to 76 s each on one H100.", "r²SCAN saddle search and single point, in our DFT code, 5 runs (173 atoms): 215 to 392 s each on 8 vCPUs (AMD EPYC, Intel Xeon).", "single points in HSE06, DD-PBE0, HISS, with the search for lower states, in our DFT code, 8 runs (173 atoms): 40 to 130 s each on one H100.", "HSE06 saddle search and single point, in our DFT code, 4 runs (173 atoms): 29 to 35 s each on one H100.", "r²SCAN relaxation and single point, in our DFT code, 4 runs (173 atoms): 180 to 381 s each on 8 vCPUs (AMD EPYC, Intel Xeon).", "HSE06 relaxation and single point, in our DFT code, 4 runs (173 atoms): 24 to 25 s each on one H100.", "the whole cell's rough r²SCAN force constants, by finite differences, in our DFT code, 6 runs (173 atoms): 183 to 239 s each on one H100."]}